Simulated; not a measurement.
{"formula": "OsI2F6", "space_group": "P-1", "property": "Bader charges", "method": {"name": "r²SCAN+rVV10, with Bader's analysis of the density", "program": "our DFT code", "known_error": "In our tests on over 100 crystals, our DFT code's and VASP's mean charges of an element differed by 0.01 e in the median, and by about 0.3 e at most, in perchlorates, where our DFT code's match a calculation with all the electrons."}, "notes": ["Sites are numbered by element in the order of the structure's list, and are given only where an element's atoms differ by 0.05 e or more.", "A Bader charge is not an oxidation state: in a salt it's usually smaller, and in an alloy it also counts how the atoms share the space.", "Our own script averages the atoms' charges, and gives any maximum of the density on a bond between two like atoms of a non-metal or metalloid to those atoms.", "The values leave out spin–orbit coupling.", "The remaining notes are on the crystal's structure and ground state.", "Without a U, the gap in r²SCAN+rVV10 of a compound with moments on an open d shell can be several times too narrow.", "The magnetic orders were compared without spin–orbit coupling, which is strong on Os, and can change which is lowest.", "r²SCAN+rVV10 can choose the wrong magnetic order, or give one to a crystal that really has none."], "structure": {"cell": {"a": 5.644, "b": 7.86, "c": 8.142, "alpha": 76.45, "beta": 78.68, "gamma": 80.77}, "sites": [["Os", "2i", 0.0637, 0.2025, 0.1801], ["I", "2i", 0.3875, 0.6135, 0.2655], ["I", "2i", 0.3772, 0.2525, 0.5607], ["F", "2i", 0.0571, 0.6655, 0.0168], ["F", "2i", 0.0764, 0.6231, 0.6915], ["F", "2i", 0.1892, 0.0724, 0.3796], ["F", "2i", 0.2204, 0.9095, 0.7489], ["F", "2i", 0.2185, 0.0271, 0.0612], ["F", "2i", 0.3467, 0.3193, 0.1183]], "relaxed_in": "r²SCAN+rVV10", "starting_structure": "a guess, made by putting other elements into another crystal's structure, and relaxing or resizing it with learned potentials"}, "values": {"mean_charges_e": {"Os": 2.75, "I": 0.47, "F": -0.61}, "charges_of_unlike_sites_e": {"F1": -0.6, "F2": -0.64, "F3": -0.63, "F4": -0.6, "F5": -0.59, "F6": -0.62}, "mean_basin_volumes_Å3": {"Os": 10.4, "I": 35.0, "F": 15.1}}, "ground_state": {"method": "r²SCAN+rVV10", "program": "our DFT code", "energy_above_hull_meV_per_atom": 0, "magnetic_order": "antiferromagnetic"}, "run_times": {"this_property": ["Our DFT code, r²SCAN+rVV10 single point with Bader charges (18 atoms, 144 k-points, spin-polarised): 3.0 min on 16 vCPUs (Intel Xeon)."]}}